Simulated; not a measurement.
{"material": "I4₁/amd Sn(100) on F-43m GaN(110)", "family": "metals on semiconductors and insulators", "design": {"substrate": "GaN F-43m", "film": "Sn", "fit": 1}, "method": "One abrupt interface between two stoichiometric slabs in vacuum, at 0 K, with the film strained to the substrate. Indices are on the axes of each space group's standard setting. Each crystal was relaxed beforehand in r²SCAN+rVV10 in VASP. The learned potential PET-MAD ranked its faces and endings, and with D3 chose the arrangement, and but for magnetic metals and some other magnets set the film's thinning and inner displacements and each slab's far face, which DFT holds as they are. r²SCAN+rVV10 in our DFT code (PAW, 480 eV, dipole correction) relaxed up to 6 Å on each side of the interface, and the same atoms of each slab alone, for up to three pairs of endings. The values are those of the pair with the highest work of separation less the cost of its two cuts, which is the potential's less what the bare slabs gain in DFT. Band edges are those of the unstrained bulk crystals in HSE06, plus any spin–orbit shift from r²SCAN in VASP, lined up by the atoms' potentials in each slab's middle, and followed to the interface along any field there.", "check_against_measurements": {"summary": "The barriers were compared with published measurements on 249 pairs, whatever face was measured and with a pair's two barriers related by its measured gap, and were 0.45 eV off for electrons and 0.53 for holes (root mean square), with the largest misses on wide gaps. Their differences between two substrates under one metal beat predicting none, though for electrons only narrowly without the gaps of over 5 eV, but those between two metals on one substrate didn't: they were 0.44 eV off against 0.38, though 70% of those measured at 0.2 eV or more had the right sign. The works were compared with those of 62 pairs, mostly from liquid drops on ceramics or glass and then raised by 28% (the median by which the solid metals' calculated surface energies exceed their liquids' measured surface tensions), and were 0.76 J/m² too high on average, most of all on nitrides, SiC and diamond, and their differences were worse than predicting none (1.04 against 0.54 J/m²). The dipole is unchecked. Where two metals' barriers were calculated to differ by 0.65 eV or more, the measured difference was typically a third of that, so a ranking of metals is the calculation's, and may not hold in real contacts. The 25 electron barriers that were calculated at 0.6 eV or less, with 1.5 eV or more for holes, were 0.5 eV too low on average. About a fifth of the library was added after this comparison: most of its magnets, ordered alloys and semimetals, every crystal of over 24 atoms, and those with Pr, Nd or a noble gas. Eleven electron barriers with those metals, seven of them Cr's, were then 0.77 eV off, or 0.43 without Cr on BN, which was 2.2 eV too low. Three more were stopped unfinished.", "properties": {"electron barrier": {"bar": "missed, with an error in a change of substrate of 0.63 eV, against a bar of 0.40 and 1.31 for predicting no change", "least_change_taken_as_resolved": "0.65 eV"}, "hole barrier": {"bar": "missed, with an error in a change of substrate of 0.80 eV, against a bar of 0.40 and 1.71 for predicting no change", "least_change_taken_as_resolved": "0.8 eV"}}, "failed": {"a barrier's change between two metals on one substrate": "an error of 0.44 eV, against a bar of 0.40 and 0.38 for predicting no change", "work of separation": "an error in a change of 1.04 J/m², against a bar of 0.45 and 0.54 for predicting no change"}}, "known_limit": "Against measurements of liquid metals on crystals with a gap, this method's works of separation did worse than predicting no change. They are those of ideal, clean faces, and can be many times the measured ones, above all on diamond, SiC and nitrides. Our DFT code often warns that a k-mesh, which is shifted off Γ, lacks the crystal's symmetry. For 107 bulk crystals with that warning, the HSE06 gaps were within 0.1 eV of VASP's. Its effect on the slabs is untested.", "warnings": ["Nothing tests how far the two crystals would react in time, or whether this interface could be grown. Other faces, endings or oxygen contents can give very different values."], "caution": "Some of these results are doubtful; see the notes after them.", "substrate": {"formula": "GaN", "space_group": "F-43m", "lattice_lengths_A": [4.497, 4.497, 4.497], "face": "(110)", "cells_in_the_ending": 1, "outer_planes_before_relaxing": "GaN, GaN at 1.6 Å", "on_the_relaxed_bare_face": "each element's outermost atom lies at a depth of 0.0 Å for N and 0.2 Å for Ga", "hse06_gap_eV": 3.0, "r2scan_rvv10_gap_without_spin_orbit_coupling_eV": 2.14, "spin_orbit_coupling_included": true, "bare_ionisation_energy_eV": 6.66, "bare_electron_affinity_eV": 3.66}, "film": {"formula": "Sn", "space_group": "I4_1/amd", "lattice_lengths_A": [5.836, 5.836, 3.185], "face": "(100)", "cells_in_the_ending": 1, "outer_planes_before_relaxing": "Sn₂, Sn₂ at 2.9 Å", "note": "The lattice lengths are the unstrained crystal's, and the bare levels the strained film's.", "bare_work_function_eV": 4.15}, "fit": "3 cells of Sn(100) on 4 of GaN(110), with [001] along [1-10], in 57.2 Å² and 120 atoms; the film is strained by +2.7% and −0.2% in the plane and −1.3% along its normal", "values": {"electron_barrier_eV": 0.82, "hole_barrier_eV": 2.18, "work_of_separation_J_per_m2": 1.16, "shortest_distance_across_A": 2.25, "interface_dipole_eV": -0.33}, "standard_errors": {}, "definitions": {"electron_barrier_eV": "The substrate's conduction edge less the Fermi level.", "hole_barrier_eV": "The Fermi level less the substrate's valence edge.", "work_of_separation_J_per_m2": "The energy to part the interface into two relaxed slabs, with the film still strained.", "shortest_distance_across_A": "The shortest distance between an atom of the substrate and one of the film.", "interface_dipole_eV": "How far joining raises the film's levels against the substrate's, from where a common vacuum level puts them."}, "search": ["the learned potential PET-MAD, with D3's dispersion, relaxed 32 placings, and has a work of separation of 1.27 J/m² for this one", "GaN ends, before relaxing and in one cell of its face, in GaN, GaN at 1.6 Å", "Sn ends, before relaxing and in one cell of its face, in Sn₂, Sn₂ at 2.9 Å"], "other_endings": [], "bonding": "shortest distance across 2.25 Å (Sn–N, the film's atom first); contacts within 1.17 times their covalent radii and 0.7 Å of both atoms' shortest: Sn–N 7.0 per nm² at 2.25–2.26 Å, Sn–Ga 3.5 per nm² at 2.68 Å", "structure": {"cell_A": [[3.18, 0.0, 0.0], [0.0, 17.986, 0.0], [0.0, 0.0, 43.2]], "symbols": "Ga N Ga N Ga N Ga N Ga N Ga N Ga N Ga N Ga N Ga N Ga N Ga N Ga N Ga N Ga N Ga N Ga N Ga N Ga N Ga N Ga N Ga N Ga N Ga N Ga N Ga N Ga N Ga N Ga N Ga N Ga N Ga N Ga N Ga N Ga N Ga N Ga N Ga N Ga N Ga N Ga N Ga N Ga N Ga N Ga N Ga N Ga N Ga N Sn Sn Sn Sn Sn Sn Sn Sn Sn Sn Sn Sn Sn Sn Sn Sn Sn Sn Sn Sn Sn Sn Sn Sn", "substrate_atoms": 96, "positions_from_the_learned_potential_A": [[1.59, 2.47, 7.72], [0.0, 3.36, 7.5], [0.0, 0.02, 9.05], [1.59, 1.12, 9.09], [1.59, 2.26, 10.7], [0.0, 3.38, 10.68], [0.0, 0.0, 12.27], [1.59, 1.12, 12.27], [1.59, 2.25, 13.86], [0.0, 3.37, 13.86], [3.18, 0.0, 15.45], [1.59, 1.12, 15.45], [1.59, 2.25, 17.04], [3.18, 3.37, 17.04], [0.0, 0.0, 18.63], [1.59, 1.12, 18.63], [1.59, 2.25, 20.2], [3.18, 3.38, 20.22], [3.17, 17.97, 21.79], [1.59, 1.09, 21.78], [1.58, 2.25, 23.31], [3.17, 3.35, 23.32], [3.16, 0.1, 24.95], [1.57, 1.19, 24.93], [1.59, 6.96, 7.72], [0.0, 7.86, 7.5], [0.0, 4.51, 9.05], [1.59, 5.61, 9.09], [1.59, 6.75, 10.7], [0.0, 7.88, 10.68], [0.0, 4.5, 12.27], [1.59, 5.62, 12.27], [1.59, 6.74, 13.86], [0.0, 7.87, 13.86], [3.18, 4.5, 15.45], [1.59, 5.62, 15.45], [1.59, 6.74, 17.04], [3.18, 7.87, 17.04], [0.0, 4.5, 18.63], [1.59, 5.62, 18.63], [1.59, 6.75, 20.21], [3.18, 7.86, 20.22], [3.18, 4.53, 21.77], [1.59, 5.65, 21.83], [1.59, 6.75, 23.45], [0.0, 7.88, 23.44], [0.0, 4.41, 24.91], [1.6, 5.53, 24.96], [1.59, 11.46, 7.72], [0.0, 12.35, 7.5], [0.0, 9.01, 9.05], [1.59, 10.11, 9.09], [1.59, 11.25, 10.7], [0.0, 12.38, 10.68], [0.0, 8.99, 12.27], [1.59, 10.12, 12.27], [1.59, 11.24, 13.86], [0.0, 12.37, 13.86], [3.18, 8.99, 15.45], [1.59, 10.12, 15.45], [1.59, 11.24, 17.04], [3.18, 12.37, 17.04], [0.0, 8.99, 18.63], [1.59, 10.12, 18.63], [1.59, 11.24, 20.2], [3.18, 12.37, 20.22], [0.0, 8.97, 21.79], [1.59, 10.09, 21.78], [1.59, 11.25, 23.31], [0.0, 12.34, 23.32], [0.01, 9.1, 24.95], [1.6, 10.19, 24.93], [1.59, 15.96, 7.72], [0.0, 16.85, 7.5], [0.0, 13.5, 9.05], [1.59, 14.61, 9.09], [1.59, 15.75, 10.7], [0.0, 16.87, 10.68], [0.0, 13.49, 12.27], [1.59, 14.61, 12.27], [1.59, 15.74, 13.86], [0.0, 16.86, 13.86], [3.18, 13.49, 15.45], [1.59, 14.61, 15.45], [1.59, 15.74, 17.04], [3.18, 16.86, 17.04], [0.0, 13.49, 18.63], [1.59, 14.61, 18.63], [1.59, 15.74, 20.21], [3.18, 16.85, 20.22], [3.18, 13.52, 21.77], [1.59, 14.64, 21.83], [1.58, 15.75, 23.45], [3.17, 16.87, 23.44], [3.17, 13.4, 24.91], [1.58, 14.52, 24.96], [1.57, 14.28, 35.7], [1.58, 17.28, 35.7], [3.05, 17.27, 32.99], [0.12, 14.28, 32.99], [1.56, 14.23, 30.19], [1.6, 17.28, 30.17], [3.15, 17.35, 27.53], [1.58, 14.81, 27.15], [1.57, 8.29, 35.7], [1.58, 11.29, 35.7], [3.05, 11.27, 32.99], [0.12, 8.28, 32.99], [1.55, 8.28, 30.17], [1.64, 11.27, 29.87], [1.62, 11.49, 26.71], [0.02, 8.36, 27.53], [1.57, 2.29, 35.7], [1.58, 5.29, 35.7], [3.05, 5.28, 32.99], [0.12, 2.29, 32.99], [1.52, 2.28, 29.87], [1.6, 5.24, 30.19], [1.6, 5.83, 27.15], [1.55, 2.5, 26.71]], "relaxed_positions_A": [[1.59, 2.47, 7.72], [0.0, 3.36, 7.5], [0.0, 0.02, 9.05], [1.59, 1.12, 9.09], [1.59, 2.26, 10.7], [0.0, 3.38, 10.68], [0.0, 0.0, 12.27], [1.59, 1.12, 12.27], [1.59, 2.25, 13.86], [0.0, 3.37, 13.86], [3.18, 0.0, 15.45], [1.59, 1.12, 15.45], [1.59, 2.25, 17.04], [3.18, 3.37, 17.04], [0.0, 0.0, 18.63], [1.59, 1.12, 18.63], [1.59, 2.25, 20.21], [3.18, 3.38, 20.21], [3.17, 17.96, 21.81], [1.58, 1.09, 21.77], [1.58, 2.25, 23.32], [3.18, 3.35, 23.3], [3.13, 0.11, 24.98], [1.54, 1.2, 24.93], [1.59, 6.96, 7.72], [0.0, 7.86, 7.5], [0.0, 4.51, 9.05], [1.59, 5.61, 9.09], [1.59, 6.75, 10.7], [0.0, 7.88, 10.68], [0.0, 4.5, 12.27], [1.59, 5.62, 12.27], [1.59, 6.74, 13.86], [0.0, 7.87, 13.86], [3.18, 4.5, 15.45], [1.59, 5.62, 15.45], [1.59, 6.74, 17.04], [3.18, 7.87, 17.04], [0.0, 4.5, 18.63], [1.59, 5.62, 18.63], [1.59, 6.75, 20.22], [3.18, 7.86, 20.22], [3.18, 4.54, 21.78], [1.59, 5.66, 21.83], [1.62, 6.75, 23.47], [0.03, 7.88, 23.45], [0.04, 4.4, 24.91], [1.63, 5.52, 24.97], [1.59, 11.46, 7.72], [0.0, 12.35, 7.5], [0.0, 9.01, 9.05], [1.59, 10.11, 9.09], [1.59, 11.25, 10.7], [0.0, 12.38, 10.68], [0.0, 8.99, 12.27], [1.59, 10.12, 12.27], [1.59, 11.24, 13.86], [0.0, 12.37, 13.86], [3.18, 8.99, 15.45], [1.59, 10.12, 15.45], [1.59, 11.24, 17.04], [3.18, 12.37, 17.04], [0.0, 8.99, 18.63], [1.59, 10.12, 18.63], [1.59, 11.24, 20.21], [3.18, 12.37, 20.21], [0.01, 8.97, 21.81], [1.6, 10.09, 21.77], [1.6, 11.24, 23.32], [0.0, 12.34, 23.3], [0.04, 9.1, 24.98], [1.63, 10.19, 24.93], [1.59, 15.96, 7.72], [0.0, 16.85, 7.5], [0.0, 13.5, 9.05], [1.59, 14.61, 9.09], [1.59, 15.75, 10.7], [0.0, 16.87, 10.68], [0.0, 13.49, 12.27], [1.59, 14.61, 12.27], [1.59, 15.74, 13.86], [0.0, 16.86, 13.86], [3.18, 13.49, 15.45], [1.59, 14.61, 15.45], [1.59, 15.74, 17.04], [3.18, 16.86, 17.04], [0.0, 13.49, 18.63], [1.59, 14.61, 18.63], [1.59, 15.74, 20.22], [3.18, 16.86, 20.22], [3.18, 13.53, 21.78], [1.58, 14.65, 21.83], [1.56, 15.75, 23.47], [3.15, 16.87, 23.45], [3.14, 13.39, 24.91], [1.55, 14.51, 24.97], [1.57, 14.21, 35.7], [1.57, 17.21, 35.7], [3.04, 17.2, 32.99], [0.12, 14.21, 32.99], [1.58, 14.15, 30.25], [1.7, 17.18, 30.15], [3.15, 17.29, 27.54], [1.56, 14.77, 27.21], [1.57, 8.22, 35.7], [1.57, 11.22, 35.7], [3.04, 11.2, 32.99], [0.12, 8.21, 32.99], [1.44, 8.18, 30.15], [1.69, 11.19, 29.92], [1.73, 11.5, 26.76], [0.03, 8.3, 27.54], [1.57, 2.22, 35.7], [1.57, 5.22, 35.7], [3.04, 5.21, 32.99], [0.12, 2.22, 32.99], [1.47, 2.2, 29.92], [1.58, 5.16, 30.25], [1.62, 5.78, 27.21], [1.44, 2.51, 26.76]], "largest_force_eV_per_A": 0.04}, "notes_on_the_results": {"warnings": ["The joined cell has rearranged, moving an atom of Sn in Sn by 1.4 Å, and another search could end elsewhere.", "In the joined cell, through much of the slab of Sn, some distances between neighbours have changed by about 0.4 Å beyond any strain, so it may no longer have the structure that is named."]}, "run_times": ["structure search with the learned potential PET-MAD and D3 (120 atoms): 271 s on 16 vCPUs (Intel Xeon).", "r²SCAN+rVV10 potentials and edges of a bulk crystal in our DFT code (2 atoms): 6 s on 16 vCPUs (AMD EPYC).", "HSE06 band edges of a bulk crystal in our DFT code (2 atoms): 4 s on 16 vCPUs (AMD EPYC).", "r²SCAN+rVV10 relaxation of a slab in our DFT code, 3 runs (24 to 120 atoms): 30 to 391 s each on 16 vCPUs (AMD EPYC).", "r²SCAN+rVV10 single point of a slab in our DFT code, 3 runs (24 to 120 atoms): 45 to 213 s each on 16 vCPUs (AMD EPYC)."]}